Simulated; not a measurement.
{"formula": "Cs2InCmI6", "space_group": "Fm-3m", "property": "magnetic ground state among collinear orders", "method": {"name": "r²SCAN+rVV10", "program": "dft", "known_error": "On compounds of Ce, Yb and the actinides in our tests, it told rightly whether a magnet has a net moment or is an antiferromagnet in 29 of 41, and gave moments to 30 of 43 that have no magnetic order."}, "notes": ["The moments are spins alone, and a site's is that within a sphere whose radius is about 0.4 of its atom's shortest bond.", "The values with spin–orbit coupling rest on a further run, with no atom moved and the spins started along c. All the others leave it out.", "Nearly all the compounds of Cm from which the hull is built are copies of like elements' compounds, so a missing competing phase is likelier than usual.", "The gap of a halide in r²SCAN+rVV10 is typically 25 to 35% too narrow, by our tests.", "With spin–orbit coupling a gap in r²SCAN+rVV10 is usually too narrow, so it needn't be nearer the real one than the gap without."], "caution": "Some of these results are doubtful; see the notes after them.", "structure": {"cell": {"a": 12.6}, "sites": [["Cs", "8c", 0.25, 0.25, 0.25], ["In", "4a", 0, 0, 0], ["Cm", "4b", 0.5, 0.5, 0.5], ["I", "24e", 0.258, 0, 0]], "relaxed_in": "r²SCAN+rVV10", "starting_structure": "a guess, made by putting other elements into another crystal's structure, with its cell estimated from like compounds, by learned potentials and a fit to DFT's volumes"}, "values": {"magnetic_order": "ferromagnetic", "kind_of_order_is_decided_in_this_method": false, "net_moment_μB_per_formula_unit": 7.0, "magnetisation_T": 0.16, "site_moments_μB": {"Cm": 6.8}, "with_spin_orbit": {"sizes_of_spin_moments_μB": {"Cm": 6.64}, "net_spin_moment_μB_per_formula_unit": 6.84}, "without_it_on_the_same_k_points": {"sizes_of_spin_moments_μB": {"Cm": 6.79}, "net_spin_moment_μB_per_formula_unit": 7.0}, "list_of_orders": [{"order": "spins opposed in half of the Cm–Cm pairs at 8.91 Å", "energy_meV_per_magnetic_atom": -1.8}, {"order": "parallel spins", "energy_meV_per_magnetic_atom": 0}, {"order": "spins opposed in 2/3 of the Cm–Cm pairs at 8.91 Å", "energy_meV_per_magnetic_atom": 0.5}]}, "ground_state": {"method": "r²SCAN+rVV10", "program": "dft", "energy_above_hull_meV_per_atom": 60}, "notes_on_the_results": {"notes": ["By their coarse meshes of k-points, the list's energies can be several meV off.", "The magnetic order is undecided, since the lowest states are too close to rank with confidence. One of them has opposed spins and no net moment, and the values are for another.", "This is the lowest state found from three collinear starts. The list's distances and energies, per Cm, are from rougher runs with fewer k-points, on the structure relaxed from parallel spins. With the full k-points, and relaxed only where that promised a gain, the best other state lies 0.3 meV per Cm higher. The gap depends on the order: in r²SCAN+rVV10 and on the same k-points, another state, with opposed spins and no net moment, has a gap that is 0.07 eV wider."]}}